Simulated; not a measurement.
{"material": "I4/mmm Ba₄As₂O(001) on P3₁21 Te(10-10)", "family": "junctions of semiconductors and insulators", "design": {"substrate": "Te", "film": "Ba4As2O", "fit": 1}, "method": "Our DFT code. r²SCAN+rVV10 with PAW at 480 eV and a dipole correction, on two stoichiometric slabs that meet at one interface, in vacuum. A metal's slab is about 12 Å thick, and another's about 18 to 22 Å, or less in the densest crystals. The learned potential PET-MAD, with D3, thins the strained film, relaxes each slab's far face, and searches the placings of a few stored endings. It moves a magnetic metal, and some other magnets, only as a whole, and those thin as a usual metal does. For up to three pairs of endings, DFT then relaxes up to 6 Å on each side of the interface, with the rest of the film rigid, and the same atoms of each slab alone. The values are those of the pair with the highest work of separation less the cost of its two cuts, which is the potential's less what the bare slabs gain in DFT. Band edges are the unstrained bulk crystals' in HSE06, plus spin–orbit shifts from r²SCAN in VASP where an element is as heavy as Cu (in a magnet, only with Se, Br, Te or I). They are lined up by the atoms' potentials in each slab's middle, and followed to the interface along any field there. Where a metal's carriers enter r²SCAN's own bands, they are read just behind the relaxed atoms. The crystals were relaxed once beforehand in VASP's r²SCAN+rVV10, and PET-MAD ranked their faces.", "check_against_measurements": {"summary": "The valence offsets were compared with published measurements on 103 pairs, whatever face was measured, and the conduction offsets on 40, many of them derived from measured gaps. They were 0.91 and 0.93 eV off (root mean square). Half of the valence offsets were within 0.38 eV, but 19 missed by over 1 eV, and the worst by 3.9 eV. Sorted afterwards, those with a face that is said to be made neutral by a partly filled plane, or with a warning of a field, did no better than predicting no change, and those with a gap of over 6 eV were about 1.2 eV off. The work and the dipole are unchecked. About a fifth of the library was added after this comparison: most of its magnets, ordered alloys and semimetals, every crystal of over 24 atoms, and those with Pr, Nd or a noble gas.", "properties": {"valence offset": {"bar": "missed, with a mean error in a change of 0.92 eV, against a bar of 0.35 and 1.76 for predicting no change", "least_change_taken_as_resolved": "0.95 eV"}, "conduction offset": {"bar": "missed, with a mean error in a change of 0.70 eV, against a bar of 0.35 and 1.42 for predicting no change", "least_change_taken_as_resolved": "0.95 eV"}}}, "known_limit": "Our DFT code often warns that a k-mesh, which is shifted off Γ, lacks the crystal's symmetry. For 107 bulk crystals with that warning, the HSE06 gaps were within 0.1 eV of VASP's. Its effect on the slabs is untested.", "no_result": "In the learned potential PET-MAD the two crystals' atoms mix at once, so the search found no abrupt interface.", "run_times": ["HSE06 band edges of a bulk crystal in our DFT code, 2 runs (3 to 7 atoms): 7 to 10 s each on 16 vCPUs (AMD EPYC).", "r²SCAN+rVV10 potentials and edges of a bulk crystal in our DFT code, 2 runs (3 to 7 atoms): 4 to 6 s each on 16 vCPUs (AMD EPYC)."]}